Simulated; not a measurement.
{"material": "F-43m CdSe(110) on Cmc2₁ Gd₃GaO₆(110)", "family": "junctions of semiconductors and insulators", "design": {"substrate": "Gd3GaO6", "film": "CdSe F-43m", "fit": 1}, "method": "One abrupt interface between two stoichiometric slabs in vacuum, at 0 K, with the film strained to the substrate. Indices are on the axes of each space group's standard setting. Each crystal was relaxed beforehand in r²SCAN+rVV10 in VASP. The learned potential PET-MAD ranked its faces and endings, and with D3 chose the arrangement, and but for magnetic metals and some other magnets set the film's thinning and inner displacements and each slab's far face, which DFT holds as they are. r²SCAN+rVV10 in our DFT code (PAW, 480 eV, dipole correction) relaxed up to 6 Å on each side of the interface, and the same atoms of each slab alone, for up to three pairs of endings. The values are those of the pair with the highest work of separation less the cost of its two cuts, which is the potential's less what the bare slabs gain in DFT. Band edges are those of the unstrained bulk crystals in HSE06, plus any spin–orbit shift from r²SCAN in VASP, lined up by the atoms' potentials in each slab's middle, and followed to the interface along any field there.", "check_against_measurements": {"summary": "The valence offsets were compared with published measurements on 103 pairs, whatever face was measured, and the conduction offsets on 40, many of them derived from measured gaps. They were 0.91 and 0.93 eV off (root mean square). Half of the valence offsets were within 0.38 eV, but 19 missed by over 1 eV, and the worst by 3.9 eV. Sorted afterwards, those with a face that is said to be made neutral by a partly filled plane, or with a warning of a field, did no better than predicting no change, and those with a gap of over 6 eV were about 1.2 eV off. The work and the dipole are unchecked. About a fifth of the library was added after this comparison: most of its magnets, ordered alloys and semimetals, every crystal of over 24 atoms, and those with Pr, Nd or a noble gas.", "properties": {"valence offset": {"bar": "missed, with a mean error in a change of 0.92 eV, against a bar of 0.35 and 1.76 for predicting no change", "least_change_taken_as_resolved": "0.95 eV"}, "conduction offset": {"bar": "missed, with a mean error in a change of 0.70 eV, against a bar of 0.35 and 1.42 for predicting no change", "least_change_taken_as_resolved": "0.95 eV"}}}, "known_limit": "Where our DFT code holds a lanthanide's 4f shell in the core, it uses pslibrary's PAW files with an added f projector. That projector was set by agreement with VASP, so a repeat in VASP isn't wholly independent. Our DFT code often warns that a k-mesh, which is shifted off Γ, lacks the crystal's symmetry. For 107 bulk crystals with that warning, the HSE06 gaps were within 0.1 eV of VASP's. Its effect on the slabs is untested.", "warnings": ["The 4f electrons of Gd are held in the core, as for a trivalent atom, by pslibrary's PAW files with an added f projector that was set by agreement with VASP.", "Nothing tests how far the two crystals would react in time, or whether this interface could be grown. Other faces, endings or oxygen contents can give very different values."], "caution": "Some of these results are doubtful; see the notes after them.", "substrate": {"formula": "Gd3GaO6", "space_group": "Cmc2_1", "lattice_lengths_A": [8.907, 11.164, 5.448], "face": "(110)", "cells_in_the_ending": 1, "outer_planes_before_relaxing": "O, GdO at 0.4 Å, GaO at 1.2 Å, GdO at 1.9 Å", "on_the_relaxed_bare_face": "each element's outermost atom lies at a depth of 0.0 Å for O, 0.2 Å for Gd and 0.7 Å for Ga", "hse06_gap_eV": 5.33, "r2scan_rvv10_gap_without_spin_orbit_coupling_eV": 4.24, "spin_orbit_coupling_included": true, "bare_ionisation_energy_eV": 6.17, "bare_electron_affinity_eV": 0.85}, "film": {"formula": "CdSe", "space_group": "F-43m", "lattice_lengths_A": [6.111, 6.111, 6.111], "face": "(110)", "cells_in_the_ending": 1, "outer_planes_before_relaxing": "CdSe, CdSe at 2.2 Å", "on_the_relaxed_bare_face": "each element's outermost atom lies at a depth of 0.0 Å for Se and 0.7 Å for Cd", "note": "The lattice lengths are the unstrained crystal's, and the bare levels the strained film's.", "hse06_gap_eV": 1.39, "r2scan_rvv10_gap_without_spin_orbit_coupling_eV": 1.01, "spin_orbit_coupling_included": true, "bare_ionisation_energy_eV": 6.15, "bare_electron_affinity_eV": 4.76}, "fit": "3 cells of CdSe(110) on 2 of Gd₃GaO₆(110), with [1-1-2] along [1-10], in 77.8 Å² and 186 atoms; the film is strained by +2.9% and −4.6% in the plane and +1.2% along its normal", "values": {"valence_offset_eV": 1.24, "conduction_offset_eV": -2.7, "work_of_separation_J_per_m2": 0.66, "shortest_distance_across_A": 2.23, "interface_dipole_eV": 1.21, "alignment": "straddling (type I), with the lower conduction edge in CdSe and the higher valence edge in CdSe"}, "standard_errors": {}, "definitions": {"valence_offset_eV": "The film's valence edge less the substrate's.", "conduction_offset_eV": "The film's conduction edge less the substrate's.", "work_of_separation_J_per_m2": "The energy to part the interface into two relaxed slabs, with the film still strained.", "shortest_distance_across_A": "The shortest distance between an atom of the substrate and one of the film.", "interface_dipole_eV": "How far joining raises the film's levels against the substrate's, from where a common vacuum level puts them."}, "search": ["the learned potential PET-MAD, with D3's dispersion, relaxed 32 placings, and has a work of separation of 0.70 J/m² for this one", "Gd₃GaO₆ ends, before relaxing and in one cell of its face, in O, GdO at 0.4 Å, GaO at 1.2 Å, GdO at 1.9 Å", "CdSe ends, before relaxing and in one cell of its face, in CdSe, CdSe at 2.2 Å", "the potential has no spin, and was given Y in place of Gd"], "other_endings": [], "bonding": "shortest distance across 2.23 Å (Cd–O, the film's atom first); contacts within 1.17 times their covalent radii and 0.7 Å of both atoms' shortest: Cd–O 3.9 per nm² at 2.23–2.37 Å, Se–Gd 5.1 per nm² at 2.88–3.60 Å, Cd–Ga 1.3 per nm² at 2.94 Å", "structure": {"cell_A": [[0.0, 7.141, 0.0], [-10.897, 0.0, 0.0], [0.0, 0.0, 57.6]], "symbols": "O Gd O Ga O Gd O O Gd O O Gd O O Gd O Ga O Gd O O Gd O Ga O Gd O O Gd O O Gd O O Gd O Ga O Gd O O Gd O Ga O Gd O O Gd O O Gd O O Gd O Ga O Gd O O Gd O Ga O Gd O O Gd O O Gd O O Gd O Ga O Gd O O Gd O Ga O Gd O O Gd O O Gd O O Gd O Ga O Gd O O Gd O Ga O Gd O O Gd O O Gd O O Gd O Ga O Gd O Cd Se Cd Se Cd Se Cd Se Cd Se Cd Se Cd Se Cd Se Cd Se Cd Se Cd Se Cd Se Cd Se Cd Se Cd Se Cd Se Cd Se Cd Se Cd Se Cd Se Cd Se Cd Se Cd Se Cd Se Cd Se Cd Se Cd Se Cd Se Cd Se Cd Se Cd Se Cd Se Cd Se", "substrate_atoms": 120, "positions_from_the_learned_potential_A": [[-4.27, 6.86, 6.97], [-4.99, 4.82, 7.24], [-4.14, 2.86, 7.22], [-4.96, 1.28, 7.7], [-1.3, 1.4, 8.02], [-2.5, 6.75, 8.59], [-1.24, 4.8, 8.49], [-3.89, 5.0, 9.05], [-2.68, 3.04, 9.12], [-3.98, 1.11, 9.37], [-1.29, 6.88, 10.47], [-10.89, 4.86, 10.65], [-1.23, 2.96, 10.86], [-3.96, 3.22, 11.14], [-5.19, 1.37, 11.26], [-4.14, 6.47, 11.87], [-2.31, 6.65, 12.0], [-1.35, 5.17, 12.61], [-2.48, 3.18, 12.73], [-1.56, 0.85, 13.07], [-4.28, 1.53, 13.61], [-5.2, 6.34, 13.95], [-4.08, 4.36, 14.07], [-5.04, 2.87, 14.68], [-1.41, 3.08, 14.85], [-2.48, 1.04, 15.42], [-1.24, 6.31, 15.6], [-3.96, 6.58, 15.82], [-2.73, 4.66, 16.11], [-4.08, 2.61, 16.27], [-1.35, 1.36, 17.38], [-0.01, 6.45, 17.54], [-1.24, 4.53, 17.83], [-3.96, 4.8, 18.05], [-5.2, 2.93, 18.23], [-4.13, 0.89, 18.8], [-2.31, 1.1, 18.97], [-1.35, 6.75, 19.58], [-2.48, 4.77, 19.7], [-1.56, 2.44, 20.04], [-4.28, 3.12, 20.58], [-5.2, 0.79, 20.92], [-4.08, 5.94, 21.04], [-5.05, 4.47, 21.59], [-1.43, 4.64, 21.75], [-2.48, 2.59, 22.34], [-1.26, 0.71, 22.48], [-3.95, 1.0, 22.79], [-2.72, 6.23, 23.02], [-4.05, 4.24, 23.15], [-1.26, 2.91, 24.18], [-0.02, 0.85, 24.41], [-1.16, 5.97, 24.64], [-3.92, 6.32, 25.13], [-5.19, 4.43, 24.99], [-4.08, 2.59, 25.54], [-2.28, 2.68, 25.72], [-1.49, 1.1, 26.31], [-2.26, 6.16, 26.46], [-1.46, 4.01, 26.78], [-9.72, 6.86, 6.97], [-10.44, 4.82, 7.24], [-9.59, 2.86, 7.22], [-10.41, 1.28, 7.7], [-6.75, 1.4, 8.02], [-7.95, 6.75, 8.59], [-6.68, 4.8, 8.49], [-9.34, 5.0, 9.05], [-8.13, 3.04, 9.12], [-9.43, 1.11, 9.37], [-6.74, 6.88, 10.47], [-5.44, 4.86, 10.65], [-6.68, 2.96, 10.86], [-9.41, 3.22, 11.14], [-10.64, 1.37, 11.26], [-9.59, 6.47, 11.87], [-7.76, 6.65, 12.0], [-6.8, 5.17, 12.61], [-7.93, 3.18, 12.73], [-7.0, 0.85, 13.07], [-9.73, 1.53, 13.61], [-10.65, 6.34, 13.95], [-9.52, 4.36, 14.07], [-10.48, 2.87, 14.68], [-6.85, 3.08, 14.85], [-7.93, 1.04, 15.42], [-6.69, 6.31, 15.6], [-9.41, 6.58, 15.82], [-8.18, 4.66, 16.11], [-9.52, 2.61, 16.27], [-6.8, 1.36, 17.38], [-5.46, 6.45, 17.54], [-6.69, 4.53, 17.83], [-9.41, 4.8, 18.05], [-10.65, 2.93, 18.23], [-9.58, 0.89, 18.8], [-7.76, 1.1, 18.97], [-6.8, 6.75, 19.58], [-7.93, 4.77, 19.7], [-7.0, 2.44, 20.04], [-9.73, 3.12, 20.58], [-10.65, 0.79, 20.92], [-9.52, 5.94, 21.04], [-10.5, 4.47, 21.62], [-6.86, 4.66, 21.79], [-7.94, 2.62, 22.41], [-6.66, 0.78, 22.59], [-9.4, 1.0, 22.7], [-8.16, 6.27, 23.03], [-9.46, 4.25, 23.16], [-6.8, 3.01, 24.35], [-5.42, 0.94, 24.57], [-6.66, 6.1, 24.78], [-9.41, 6.41, 25.01], [-10.5, 4.34, 25.12], [-9.61, 2.3, 25.35], [-7.91, 2.67, 25.85], [-6.86, 1.26, 26.38], [-7.93, 6.5, 26.49], [-8.44, 4.31, 26.65], [-0.76, 1.72, 49.91], [-1.93, 6.66, 50.63], [-1.11, 5.61, 48.37], [-9.34, 5.55, 48.21], [-1.06, 2.04, 46.03], [-2.04, 6.73, 46.12], [-1.11, 5.63, 43.9], [-9.35, 5.57, 43.9], [-1.11, 2.06, 41.71], [-2.08, 6.76, 41.71], [-1.11, 5.63, 39.53], [-9.35, 5.57, 39.53], [-1.11, 2.06, 37.34], [-2.08, 6.76, 37.34], [-1.11, 5.63, 35.16], [-9.35, 5.57, 35.16], [-1.21, 2.1, 32.91], [-2.08, 6.77, 33.02], [-1.02, 5.55, 30.92], [-9.27, 5.31, 30.74], [-0.96, 2.22, 28.32], [-2.24, 7.02, 29.17], [-4.39, 6.48, 49.91], [-5.56, 4.28, 50.63], [-4.74, 3.23, 48.37], [-2.07, 3.17, 48.21], [-4.69, 6.8, 46.03], [-5.67, 4.35, 46.12], [-4.74, 3.25, 43.9], [-2.08, 3.19, 43.9], [-4.74, 6.82, 41.71], [-5.71, 4.38, 41.71], [-4.74, 3.25, 39.53], [-2.08, 3.19, 39.53], [-4.74, 6.82, 37.34], [-5.71, 4.38, 37.34], [-4.74, 3.25, 35.16], [-2.08, 3.19, 35.16], [-4.72, 6.85, 33.0], [-5.65, 4.39, 32.88], [-4.65, 3.36, 30.59], [-2.03, 3.18, 30.64], [-4.76, 6.65, 29.4], [-5.62, 4.51, 28.28], [-8.02, 4.1, 49.91], [-9.19, 1.9, 50.63], [-8.38, 0.85, 48.37], [-5.7, 0.79, 48.21], [-8.32, 4.42, 46.03], [-9.31, 1.97, 46.12], [-8.37, 0.87, 43.9], [-5.71, 0.81, 43.9], [-8.37, 4.44, 41.71], [-9.35, 2.0, 41.71], [-8.37, 0.87, 39.53], [-5.71, 0.81, 39.53], [-8.37, 4.44, 37.34], [-9.35, 2.0, 37.34], [-8.37, 0.87, 35.16], [-5.71, 0.81, 35.16], [-8.3, 4.38, 33.03], [-9.44, 1.99, 33.03], [-8.6, 0.72, 30.92], [-5.93, 1.07, 31.02], [-8.21, 3.8, 28.83], [-9.35, 1.46, 28.55]], "relaxed_positions_A": [[-4.27, 6.86, 6.97], [-4.99, 4.82, 7.24], [-4.14, 2.86, 7.22], [-4.96, 1.28, 7.7], [-1.3, 1.4, 8.02], [-2.5, 6.75, 8.59], [-1.24, 4.8, 8.49], [-3.89, 5.0, 9.05], [-2.68, 3.04, 9.12], [-3.98, 1.11, 9.37], [-1.29, 6.88, 10.47], [-10.89, 4.86, 10.65], [-1.23, 2.96, 10.86], [-3.96, 3.22, 11.14], [-5.19, 1.37, 11.26], [-4.14, 6.47, 11.87], [-2.31, 6.65, 12.0], [-1.35, 5.17, 12.61], [-2.48, 3.18, 12.73], [-1.56, 0.85, 13.07], [-4.28, 1.53, 13.61], [-5.2, 6.34, 13.95], [-4.08, 4.36, 14.07], [-5.04, 2.87, 14.68], [-1.41, 3.08, 14.85], [-2.48, 1.04, 15.42], [-1.24, 6.31, 15.6], [-3.96, 6.58, 15.82], [-2.73, 4.66, 16.11], [-4.08, 2.61, 16.27], [-1.35, 1.36, 17.38], [-0.01, 6.45, 17.54], [-1.24, 4.53, 17.83], [-3.96, 4.8, 18.05], [-5.2, 2.93, 18.23], [-4.13, 0.89, 18.8], [-2.31, 1.1, 18.97], [-1.35, 6.75, 19.58], [-2.48, 4.77, 19.7], [-1.56, 2.44, 20.04], [-4.28, 3.12, 20.58], [-5.2, 0.79, 20.92], [-4.08, 5.94, 21.04], [-5.05, 4.47, 21.6], [-1.41, 4.66, 21.79], [-2.48, 2.6, 22.36], [-1.27, 0.71, 22.52], [-3.96, 1.0, 22.82], [-2.72, 6.22, 23.07], [-4.08, 4.23, 23.18], [-1.27, 2.92, 24.25], [-0.04, 0.85, 24.47], [-1.17, 5.96, 24.72], [-3.92, 6.33, 25.17], [-5.21, 4.43, 25.07], [-4.05, 2.59, 25.62], [-2.27, 2.68, 25.8], [-1.47, 1.11, 26.41], [-2.28, 6.16, 26.56], [-1.44, 4.0, 26.88], [-9.72, 6.86, 6.97], [-10.44, 4.82, 7.24], [-9.59, 2.86, 7.22], [-10.41, 1.28, 7.7], [-6.75, 1.4, 8.02], [-7.95, 6.75, 8.59], [-6.68, 4.8, 8.49], [-9.34, 5.0, 9.05], [-8.13, 3.04, 9.12], [-9.43, 1.11, 9.37], [-6.74, 6.88, 10.47], [-5.44, 4.86, 10.65], [-6.68, 2.96, 10.86], [-9.41, 3.22, 11.14], [-10.64, 1.37, 11.26], [-9.59, 6.47, 11.87], [-7.76, 6.65, 12.0], [-6.8, 5.17, 12.61], [-7.93, 3.18, 12.73], [-7.0, 0.85, 13.07], [-9.73, 1.53, 13.61], [-10.65, 6.34, 13.95], [-9.52, 4.36, 14.07], [-10.48, 2.87, 14.68], [-6.85, 3.08, 14.85], [-7.93, 1.04, 15.42], [-6.69, 6.31, 15.6], [-9.41, 6.58, 15.82], [-8.18, 4.66, 16.11], [-9.52, 2.61, 16.27], [-6.8, 1.36, 17.38], [-5.46, 6.45, 17.54], [-6.69, 4.53, 17.83], [-9.41, 4.8, 18.05], [-10.65, 2.93, 18.23], [-9.58, 0.89, 18.8], [-7.76, 1.1, 18.97], [-6.8, 6.75, 19.58], [-7.93, 4.77, 19.7], [-7.0, 2.44, 20.04], [-9.73, 3.12, 20.58], [-10.65, 0.79, 20.92], [-9.52, 5.94, 21.04], [-10.49, 4.47, 21.63], [-6.85, 4.67, 21.82], [-7.94, 2.62, 22.42], [-6.66, 0.78, 22.63], [-9.4, 0.98, 22.74], [-8.16, 6.25, 23.09], [-9.49, 4.24, 23.19], [-6.81, 3.02, 24.39], [-5.42, 0.95, 24.62], [-6.67, 6.15, 24.88], [-9.41, 6.4, 25.08], [-10.48, 4.33, 25.2], [-9.57, 2.27, 25.42], [-7.88, 2.68, 25.92], [-6.82, 1.31, 26.5], [-7.95, 6.55, 26.61], [-8.38, 4.31, 26.73], [-0.76, 1.73, 50.0], [-1.93, 6.67, 50.73], [-1.11, 5.62, 48.47], [-9.34, 5.56, 48.3], [-1.06, 2.05, 46.13], [-2.04, 6.74, 46.21], [-1.11, 5.64, 44.0], [-9.35, 5.57, 44.0], [-1.11, 2.07, 41.81], [-2.08, 6.76, 41.81], [-1.11, 5.64, 39.62], [-9.35, 5.57, 39.62], [-1.11, 2.07, 37.44], [-2.08, 6.76, 37.44], [-1.11, 5.64, 35.25], [-9.35, 5.57, 35.25], [-1.21, 2.12, 32.99], [-2.08, 6.78, 33.12], [-1.02, 5.59, 30.99], [-9.27, 5.3, 30.81], [-0.96, 2.26, 28.41], [-2.28, 7.1, 29.29], [-4.39, 6.49, 50.0], [-5.56, 4.29, 50.73], [-4.75, 3.24, 48.47], [-2.08, 3.18, 48.3], [-4.69, 6.81, 46.13], [-5.68, 4.36, 46.21], [-4.74, 3.26, 44.0], [-2.08, 3.19, 44.0], [-4.74, 6.83, 41.81], [-5.72, 4.38, 41.81], [-4.74, 3.26, 39.62], [-2.08, 3.19, 39.62], [-4.74, 6.83, 37.44], [-5.72, 4.38, 37.44], [-4.74, 3.26, 35.25], [-2.08, 3.19, 35.25], [-4.72, 6.87, 33.08], [-5.65, 4.4, 32.98], [-4.65, 3.37, 30.69], [-2.03, 3.22, 30.74], [-4.8, 6.69, 29.45], [-5.58, 4.5, 28.38], [-8.03, 4.11, 50.0], [-9.19, 1.91, 50.73], [-8.38, 0.86, 48.47], [-5.71, 0.8, 48.3], [-8.33, 4.43, 46.13], [-9.31, 1.98, 46.21], [-8.38, 0.88, 44.0], [-5.72, 0.81, 44.0], [-8.38, 4.45, 41.81], [-9.35, 2.0, 41.81], [-8.38, 0.88, 39.62], [-5.72, 0.81, 39.62], [-8.38, 4.45, 37.44], [-9.35, 2.0, 37.44], [-8.38, 0.88, 35.25], [-5.72, 0.81, 35.25], [-8.31, 4.38, 33.11], [-9.45, 1.99, 33.13], [-8.61, 0.71, 31.02], [-5.94, 1.08, 31.12], [-8.18, 3.79, 28.89], [-9.36, 1.47, 28.66]], "largest_force_eV_per_A": 0.042}, "notes_on_the_results": {"warnings": ["The joined cell has rearranged, moving an atom of O in Gd₃GaO₆ by 1.4 Å, and another search could end elsewhere."]}, "run_times": ["structure search with the learned potential PET-MAD and D3 (186 atoms): 319 s on 16 vCPUs (AMD EPYC).", "r²SCAN+rVV10 potentials and edges of a bulk crystal in our DFT code (20 atoms): 8 s on 16 vCPUs (AMD EPYC).", "HSE06 band edges of a bulk crystal in our DFT code (20 atoms): 67 s on 60 vCPUs (AMD EPYC).", "r²SCAN+rVV10 potentials and edges of a bulk crystal in our DFT code (2 atoms): 6 s on 16 vCPUs (Intel Xeon).", "HSE06 band edges of a bulk crystal in our DFT code (2 atoms): 11 s on 16 vCPUs (Intel Xeon).", "r²SCAN+rVV10 relaxation of a slab in our DFT code, 2 runs (120 to 186 atoms): 360 to 5,308 s each on 16 vCPUs (AMD EPYC).", "r²SCAN+rVV10 single point of a slab in our DFT code, 2 runs (120 to 186 atoms): 180 to 3,918 s each on 16 vCPUs (AMD EPYC).", "r²SCAN+rVV10 relaxation of a slab in our DFT code (66 atoms): 35 s on 16 vCPUs (Intel Xeon).", "r²SCAN+rVV10 single point of a slab in our DFT code (66 atoms): 69 s on 16 vCPUs (Intel Xeon)."]}